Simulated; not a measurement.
{"formula": "FrZnCmTe3", "space_group": "Cmcm", "property": "Bader charges", "method": {"name": "r²SCAN+rVV10, with Bader's analysis of the density", "program": "our DFT code", "known_error": "In our tests on over 100 crystals, our DFT code's and VASP's mean charges of an element differed by 0.01 e in the median, and by about 0.3 e at most, in perchlorates, where our DFT code's match a calculation with all the electrons."}, "notes": ["A Bader charge is not an oxidation state: in a salt it's usually smaller, and in an alloy it also counts how the atoms share the space.", "Our own script averages the atoms' charges, and gives any maximum of the density on a bond between two like atoms of a non-metal or metalloid to those atoms.", "The values leave out spin–orbit coupling.", "The remaining notes are on the crystal's structure and ground state.", "Nearly all the compounds of Cm and Fr from which the hull is built are copies of like elements' compounds, so a missing competing phase is likelier than usual.", "The gap in r²SCAN+rVV10 is typically 20 to 30% too narrow, by our tests.", "With spin–orbit coupling a gap in r²SCAN+rVV10 is usually too narrow, so it needn't be nearer the real one than the gap without.", "r²SCAN+rVV10 can choose the wrong magnetic order, or give one to a crystal that really has none."], "caution": "The crystal's structure or ground state is in some doubt; see the notes after the results.", "structure": {"cell": {"a": 4.439, "b": 17.046, "c": 11.816}, "sites": [["Fr", "4c", 0, 0.2579, 0.25], ["Zn", "4c", 0, 0.5408, 0.25], ["Cm", "4a", 0, 0, 0], ["Te", "4c", 0, 0.9443, 0.25], ["Te", "8f", 0, 0.3775, 0.5602]], "relaxed_in": "r²SCAN+rVV10", "starting_structure": "a guess, made by putting other elements into another crystal's structure, with its cell estimated from like compounds, by learned potentials and a fit to DFT's volumes"}, "values": {"mean_charges_e": {"Fr": 0.79, "Zn": 0.53, "Cm": 1.65, "Te": -0.99}, "mean_basin_volumes_Å3": {"Fr": 43.9, "Zn": 16.7, "Cm": 21.6, "Te": 47.1}}, "ground_state": {"method": "r²SCAN+rVV10", "program": "our DFT code", "energy_above_hull_meV_per_atom": 0, "magnetic_order": "antiferromagnetic"}, "notes_on_the_results": {"notes": ["The remaining notes are on the crystal's structure and ground state.", "The ground state's band edges weren't searched for again with spin–orbit coupling, so its gap with that may be too wide."]}, "run_times": {"this_property": ["Our DFT code, r²SCAN+rVV10 single point with Bader charges (24 atoms, 72 k-points, spin-polarised): 95 s on 16 vCPUs (Intel Xeon)."]}}